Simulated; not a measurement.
{"material": "P-4m2 CdZnTe₂(001) [zincblende (100)] on Fd-3m Ge(100)", "family": "junctions of semiconductors and insulators", "design": {"substrate": "Ge", "film": "CdZnTe2", "fit": 1}, "method": "One abrupt interface between two stoichiometric slabs in vacuum, at 0 K, with the film strained to the substrate. Indices are on the axes of each space group's standard setting. Each crystal was relaxed beforehand in r²SCAN+rVV10 in VASP. The learned potential PET-MAD ranked its faces and endings, and with D3 chose the arrangement, and but for magnetic metals and some other magnets set the film's thinning and inner displacements and each slab's far face, which DFT holds as they are. r²SCAN+rVV10 in our DFT code (PAW, 480 eV, dipole correction) relaxed up to 6 Å on each side of the interface, and the same atoms of each slab alone, for up to three pairs of endings. The values are those of the pair with the highest work of separation less the cost of its two cuts, which is the potential's less what the bare slabs gain in DFT. Band edges are those of the unstrained bulk crystals in HSE06, plus any spin–orbit shift from r²SCAN in VASP, lined up by the atoms' potentials in each slab's middle, and followed to the interface along any field there.", "check_against_measurements": {"summary": "The valence offsets were compared with published measurements on 103 pairs, whatever face was measured, and the conduction offsets on 40, many of them derived from measured gaps. They were 0.91 and 0.93 eV off (root mean square). Half of the valence offsets were within 0.38 eV, but 19 missed by over 1 eV, and the worst by 3.9 eV. Sorted afterwards, those with a face that is said to be made neutral by a partly filled plane, or with a warning of a field, did no better than predicting no change, and those with a gap of over 6 eV were about 1.2 eV off. The work and the dipole are unchecked. About a fifth of the library was added after this comparison: most of its magnets, ordered alloys and semimetals, every crystal of over 24 atoms, and those with Pr, Nd or a noble gas.", "properties": {"valence offset": {"bar": "missed, with a mean error in a change of 0.92 eV, against a bar of 0.35 and 1.76 for predicting no change", "least_change_taken_as_resolved": "0.95 eV"}, "conduction offset": {"bar": "missed, with a mean error in a change of 0.70 eV, against a bar of 0.35 and 1.42 for predicting no change", "least_change_taken_as_resolved": "0.95 eV"}}}, "warnings": ["Under this face, CdZnTe₂'s ordered cell has planes with unlike shares of Cd and Zn, where a random alloy's are alike. So its bare levels and the values belong to this ordering and ending, and needn't be the alloy's.", "CdZnTe₂ is a small ordered cell, which stands for a crystal whose mixed atoms are usually disordered. Its gap and band edges may differ from a random one's by a few tenths of an eV.", "Nothing tests how far the two crystals would react in time, or whether this interface could be grown. Other faces, endings or oxygen contents can give very different values."], "caution": "Some of these results are doubtful; see the notes after them.", "substrate": {"formula": "Ge", "space_group": "Fd-3m", "lattice_lengths_A": [5.658, 5.658, 5.658], "face": "(100)", "cells_in_the_ending": 1, "outer_planes_before_relaxing": "Ge, Ge at 1.4 Å, Ge at 2.8 Å", "hse06_gap_eV": 0.67, "r2scan_rvv10_gap_without_spin_orbit_coupling_eV": 0.44, "spin_orbit_coupling_included": true, "bare_ionisation_energy_eV": 4.46, "bare_electron_affinity_eV": 3.79}, "film": {"formula": "CdZnTe2", "space_group": "P-4m2", "lattice_lengths_A": [4.431, 4.431, 6.381], "face": "(001)", "cells_in_the_ending": 2, "outer_planes_before_relaxing": "Zn, Te₂ at 1.5 Å", "on_the_relaxed_bare_face": "each element's outermost atom lies at a depth of 0.0 Å for Te, 0.0 Å for Zn and 1.8 Å for Cd", "note": "The lattice lengths are the unstrained crystal's, and the bare levels the strained film's.", "hse06_gap_eV": 1.53, "r2scan_rvv10_gap_without_spin_orbit_coupling_eV": 1.36, "spin_orbit_coupling_included": true, "bare_ionisation_energy_eV": 5.22, "bare_electron_affinity_eV": 3.69}, "fit": "4 cells of CdZnTe₂(001) on 5 of Ge(100), with [010] along [01-3], in 80.0 Å² and 154 atoms; the film is strained by +1.0% and +1.0% in the plane and −1.2% along its normal", "values": {"valence_offset_eV": -0.98, "conduction_offset_eV": -0.12, "work_of_separation_J_per_m2": 0.9, "shortest_distance_across_A": 2.38, "interface_dipole_eV": -0.23, "alignment": "between types I and II, as the two conduction edges are nearly level"}, "standard_errors": {}, "definitions": {"valence_offset_eV": "The film's valence edge less the substrate's.", "conduction_offset_eV": "The film's conduction edge less the substrate's.", "work_of_separation_J_per_m2": "The energy to part the interface into two relaxed slabs, with the film still strained.", "shortest_distance_across_A": "The shortest distance between an atom of the substrate and one of the film.", "interface_dipole_eV": "How far joining raises the film's levels against the substrate's, from where a common vacuum level puts them."}, "search": ["the learned potential PET-MAD, with D3's dispersion, relaxed 32 placings, and has a work of separation of 0.92 J/m² for this one", "Ge ends, before relaxing and in one cell of its face, in Ge, Ge at 1.4 Å, Ge at 2.8 Å", "CdZnTe₂(001) is made neutral by a partly filled outer plane, and ends, before relaxing and in 2 cells of its face, in Zn, Te₂ at 1.5 Å", "CdZnTe₂'s indices are on its ordered cell's axes, and its (001) is the (100) face of its parent zincblende", "the far face of Ge, away from the interface, is capped with hydrogen, which the count of atoms includes"], "other_endings": [], "bonding": "shortest distance across 2.38 Å (Zn–Ge, the film's atom first); contacts within 1.17 times their covalent radii and 0.7 Å of both atoms' shortest: Zn–Ge 3.7 per nm² at 2.38–2.58 Å, Te–Ge 3.7 per nm² at 2.79–2.84 Å", "structure": {"cell_A": [[4.001, 8.002, 0.0], [-8.002, 4.001, 0.0], [0.0, 0.0, 60.48]], "symbols": "Ge Ge Ge Ge Ge Ge Ge Ge Ge Ge Ge Ge Ge Ge Ge Ge H H Ge Ge Ge Ge Ge Ge Ge Ge Ge Ge Ge Ge Ge Ge Ge Ge H H Ge Ge Ge Ge Ge Ge Ge Ge Ge Ge Ge Ge Ge Ge Ge Ge H H Ge Ge Ge Ge Ge Ge Ge Ge Ge Ge Ge Ge Ge Ge Ge Ge H H Ge Ge Ge Ge Ge Ge Ge Ge Ge Ge Ge Ge Ge Ge Ge Ge H H Zn Te Te Cd Cd Te Te Zn Zn Te Te Cd Cd Te Te Zn Zn Te Te Cd Cd Te Te Zn Zn Te Te Cd Cd Te Te Zn Zn Te Te Cd Cd Te Te Zn Zn Te Te Cd Cd Te Te Zn Zn Te Te Cd Cd Te Te Zn Zn Te Te Cd Cd Te Te Zn", "substrate_atoms": 90, "positions_from_the_learned_potential_A": [[-4.0, 6.01, 7.7], [-4.0, 4.01, 9.08], [-2.0, 4.01, 10.49], [-2.0, 6.01, 11.91], [-4.0, 6.0, 13.33], [-4.0, 8.0, 14.74], [-2.0, 8.0, 16.16], [-2.0, 6.0, 17.57], [-4.0, 6.0, 18.99], [-4.0, 4.0, 20.4], [-2.0, 4.0, 21.81], [-2.0, 6.0, 23.23], [-4.02, 6.06, 24.68], [-4.06, 4.08, 26.13], [-2.01, 3.95, 27.47], [-1.44, 5.97, 28.73], [-2.81, 6.02, 6.76], [-5.19, 6.01, 6.76], [-4.0, 10.01, 7.7], [-4.0, 8.01, 9.08], [-2.0, 8.01, 10.49], [-2.0, 10.01, 11.91], [-4.0, 10.0, 13.33], [-4.0, 12.0, 14.74], [-6.0, 4.0, 16.16], [-2.0, 10.0, 17.57], [-4.0, 10.0, 18.99], [-4.0, 8.0, 20.4], [-2.0, 8.0, 21.81], [-2.0, 10.0, 23.23], [-3.99, 10.03, 24.69], [-4.03, 8.06, 26.15], [-1.87, 7.95, 27.33], [-1.21, 9.86, 28.77], [-2.81, 10.02, 6.76], [2.81, 6.01, 6.76], [0.01, 2.01, 7.7], [0.0, 0.01, 9.08], [-6.0, 4.01, 10.49], [-6.0, 6.01, 11.91], [-0.0, 2.0, 13.33], [-0.0, 4.0, 14.74], [-6.0, 8.0, 16.16], [-6.0, 6.0, 17.57], [0.0, 2.0, 18.99], [0.0, 0.0, 20.4], [-6.0, 4.0, 21.81], [-6.0, 6.0, 23.23], [0.02, 1.89, 24.66], [-3.98, 11.97, 26.24], [-5.97, 4.09, 27.78], [-5.52, 6.22, 29.16], [-6.81, 6.02, 6.76], [-1.19, 2.01, 6.76], [0.01, 6.01, 7.7], [0.0, 4.01, 9.08], [-6.0, 8.01, 10.49], [2.0, 6.01, 11.91], [-0.0, 6.0, 13.33], [-0.0, 8.0, 14.74], [2.0, 8.0, 16.16], [2.0, 6.0, 17.57], [0.0, 6.0, 18.99], [-0.0, 4.0, 20.4], [-6.0, 8.0, 21.81], [2.0, 6.0, 23.23], [-0.0, 5.9, 24.6], [-0.01, 3.88, 26.05], [1.92, 4.0, 27.56], [1.11, 6.08, 28.68], [1.19, 6.02, 6.76], [-1.19, 6.01, 6.76], [-4.0, 2.01, 7.7], [0.0, 8.01, 9.08], [2.0, 8.01, 10.49], [-2.0, 2.0, 11.91], [-0.0, 10.0, 13.33], [-4.0, 4.0, 14.74], [-2.0, 4.0, 16.16], [-2.0, 2.0, 17.57], [-4.0, 2.0, 18.99], [-0.0, 8.0, 20.4], [2.0, 8.0, 21.81], [-2.0, 2.0, 23.23], [-4.01, 2.1, 24.61], [0.0, 8.0, 25.81], [1.83, 8.06, 27.39], [-2.67, 1.98, 28.84], [-2.81, 2.02, 6.76], [-1.19, 10.01, 6.76], [-4.72, 2.56, 53.72], [-2.53, 1.47, 53.72], [-0.91, 5.67, 53.72], [-5.71, 5.57, 51.96], [-1.71, 3.56, 51.96], [0.29, 2.57, 50.24], [-3.71, 4.55, 50.24], [-4.71, 2.56, 48.8], [-0.71, 0.56, 48.8], [-2.71, 1.56, 47.36], [-0.71, 5.56, 47.36], [-5.71, 5.56, 45.65], [-1.71, 3.56, 45.65], [0.29, 2.56, 43.94], [-3.71, 4.56, 43.94], [-4.71, 2.56, 42.5], [-0.71, 0.56, 42.5], [-2.71, 1.56, 41.05], [-0.71, 5.56, 41.05], [-5.71, 5.56, 39.35], [-1.71, 3.56, 39.35], [0.29, 2.56, 37.64], [-3.71, 4.56, 37.64], [-4.71, 2.56, 36.19], [-0.71, 0.56, 36.19], [-2.7, 1.52, 34.71], [-0.65, 5.67, 34.72], [-5.59, 5.47, 33.11], [-1.63, 3.63, 33.16], [0.65, 2.64, 31.22], [-3.77, 4.1, 31.53], [-1.31, 1.1, 30.59], [1.28, 4.56, 53.72], [-4.53, 7.47, 53.72], [-6.91, 3.67, 53.72], [0.29, 7.57, 51.96], [-3.71, 9.56, 51.96], [-1.71, 8.57, 50.24], [2.29, 6.56, 50.24], [1.29, 4.56, 48.8], [-2.71, 6.56, 48.8], [-4.71, 7.56, 47.36], [-6.71, 3.56, 47.36], [0.29, 7.56, 45.65], [-3.71, 9.56, 45.65], [-1.71, 8.56, 43.94], [2.29, 6.56, 43.94], [1.29, 4.56, 42.5], [-2.71, 6.56, 42.5], [-4.71, 7.56, 41.05], [-6.71, 3.56, 41.05], [0.29, 7.56, 39.35], [-3.71, 9.56, 39.35], [-1.71, 8.56, 37.64], [2.29, 6.56, 37.64], [1.29, 4.56, 36.19], [-2.71, 6.56, 36.19], [-4.71, 7.58, 34.74], [-6.75, 3.56, 34.78], [0.05, 7.74, 32.88], [-3.87, 9.68, 33.07], [-2.07, 8.65, 31.19], [2.11, 6.64, 31.2], [-3.22, 6.3, 30.3]], "relaxed_positions_A": [[-4.0, 6.01, 7.7], [-4.0, 4.01, 9.08], [-2.0, 4.01, 10.49], [-2.0, 6.01, 11.91], [-4.0, 6.0, 13.33], [-4.0, 8.0, 14.74], [-2.0, 8.0, 16.16], [-2.0, 6.0, 17.57], [-4.0, 6.0, 18.99], [-4.0, 4.0, 20.4], [-2.0, 4.0, 21.81], [-2.0, 6.0, 23.23], [-4.02, 6.05, 24.67], [-4.05, 4.07, 26.11], [-2.0, 3.95, 27.44], [-1.43, 5.95, 28.73], [-2.81, 6.02, 6.76], [-5.19, 6.01, 6.76], [-4.0, 10.01, 7.7], [-4.0, 8.01, 9.08], [-2.0, 8.01, 10.49], [-2.0, 10.01, 11.91], [-4.0, 10.0, 13.33], [-4.0, 12.0, 14.74], [-6.0, 4.0, 16.16], [-2.0, 10.0, 17.57], [-4.0, 10.0, 18.99], [-4.0, 8.0, 20.4], [-2.0, 8.0, 21.81], [-2.0, 10.0, 23.23], [-3.99, 10.03, 24.69], [-4.03, 8.05, 26.14], [-1.88, 7.91, 27.33], [-1.19, 9.85, 28.73], [-2.81, 10.02, 6.76], [2.81, 6.01, 6.76], [0.01, 2.01, 7.7], [0.0, 0.01, 9.08], [-6.0, 4.01, 10.49], [-6.0, 6.01, 11.91], [0.0, 2.0, 13.33], [0.0, 4.0, 14.74], [-6.0, 8.0, 16.16], [-6.0, 6.0, 17.57], [0.0, 2.0, 18.99], [0.0, 0.0, 20.4], [-6.0, 4.0, 21.81], [-6.0, 6.0, 23.23], [0.02, 1.9, 24.65], [-3.97, 11.97, 26.23], [-5.95, 4.08, 27.77], [-5.49, 6.21, 29.11], [-6.81, 6.02, 6.76], [-1.19, 2.01, 6.76], [0.01, 6.01, 7.7], [0.0, 4.01, 9.08], [-6.0, 8.01, 10.49], [2.0, 6.01, 11.91], [0.0, 6.0, 13.33], [0.0, 8.0, 14.74], [2.0, 8.0, 16.16], [2.0, 6.0, 17.57], [0.0, 6.0, 18.99], [0.0, 4.0, 20.4], [-6.0, 8.0, 21.81], [2.0, 6.0, 23.23], [-0.0, 5.91, 24.6], [-0.02, 3.88, 26.03], [1.92, 4.0, 27.55], [1.11, 6.08, 28.65], [1.19, 6.02, 6.76], [-1.19, 6.01, 6.76], [-4.0, 2.01, 7.7], [0.0, 8.01, 9.08], [2.0, 8.01, 10.49], [-2.0, 2.0, 11.91], [0.0, 10.0, 13.33], [-4.0, 4.0, 14.74], [-2.0, 4.0, 16.16], [-2.0, 2.0, 17.57], [-4.0, 2.0, 18.99], [0.0, 8.0, 20.4], [2.0, 8.0, 21.81], [-2.0, 2.0, 23.23], [-4.01, 2.09, 24.61], [-0.0, 8.0, 25.81], [1.85, 8.07, 27.38], [-2.66, 1.99, 28.81], [-2.81, 2.02, 6.76], [-1.19, 10.01, 6.76], [-4.72, 2.58, 53.7], [-2.53, 1.49, 53.7], [-0.91, 5.68, 53.7], [-5.71, 5.59, 51.94], [-1.71, 3.58, 51.94], [0.29, 2.58, 50.22], [-3.72, 4.57, 50.22], [-4.72, 2.58, 48.78], [-0.72, 0.58, 48.78], [-2.72, 1.58, 47.34], [-0.72, 5.58, 47.34], [-5.72, 5.58, 45.63], [-1.72, 3.58, 45.63], [0.28, 2.58, 43.92], [-3.72, 4.58, 43.92], [-4.72, 2.58, 42.48], [-0.72, 0.58, 42.48], [-2.72, 1.58, 41.03], [-0.72, 5.58, 41.03], [-5.72, 5.58, 39.33], [-1.72, 3.58, 39.33], [0.28, 2.58, 37.62], [-3.72, 4.58, 37.62], [-4.72, 2.58, 36.18], [-0.72, 0.58, 36.18], [-2.71, 1.53, 34.7], [-0.66, 5.68, 34.71], [-5.6, 5.48, 33.08], [-1.62, 3.63, 33.13], [0.65, 2.66, 31.21], [-3.78, 4.1, 31.54], [-1.33, 1.14, 30.6], [1.28, 4.58, 53.7], [-4.53, 7.49, 53.7], [-6.91, 3.68, 53.7], [0.29, 7.59, 51.94], [-3.71, 9.58, 51.94], [-1.71, 8.59, 50.22], [2.28, 6.57, 50.22], [1.28, 4.58, 48.78], [-2.72, 6.58, 48.78], [-4.72, 7.58, 47.34], [-6.72, 3.58, 47.34], [0.28, 7.58, 45.63], [-3.72, 9.58, 45.63], [-1.72, 8.58, 43.92], [2.28, 6.58, 43.92], [1.28, 4.58, 42.48], [-2.72, 6.58, 42.48], [-4.72, 7.58, 41.03], [-6.72, 3.58, 41.03], [0.28, 7.58, 39.33], [-3.72, 9.58, 39.33], [-1.72, 8.58, 37.62], [2.28, 6.58, 37.62], [1.28, 4.58, 36.18], [-2.72, 6.58, 36.18], [-4.71, 7.6, 34.72], [-6.76, 3.57, 34.78], [0.04, 7.74, 32.84], [-3.88, 9.7, 33.03], [-2.06, 8.69, 31.17], [2.1, 6.65, 31.19], [-3.2, 6.32, 30.31]], "largest_force_eV_per_A": 0.037}, "notes_on_the_results": {"known_limit": "Our DFT code often warns that a k-mesh, which is shifted off Γ, lacks the crystal's symmetry. For 107 bulk crystals with that warning, the HSE06 gaps were within 0.1 eV of VASP's. Its effect on the slabs is untested. ", "warnings": ["CdZnTe₂'s bare levels, and so the dipole, are those of its partly filled plane, and may be far from a real surface's. So may the line-up, where the crystals hardly bond.", "Alone, the slab of Ge has rearranged, moving an atom of Ge by 1.2 Å. Its bare levels are that slab's, and the work is measured against it.", "Alone, the slab of CdZnTe₂ has rearranged, moving an atom of Zn by 1.4 Å. Its bare levels are that slab's, and the work is measured against it."]}, "run_times": ["structure search with the learned potential PET-MAD and D3 (154 atoms): 255 s on 16 vCPUs (AMD EPYC).", "r²SCAN+rVV10 potentials and edges of a bulk crystal in our DFT code, 2 runs (2 to 4 atoms): 3 to 5 s each on 16 vCPUs (AMD EPYC).", "HSE06 band edges of a bulk crystal in our DFT code, 2 runs (2 to 4 atoms): 4 to 8 s each on 16 vCPUs (AMD EPYC).", "r²SCAN+rVV10 relaxation of a slab in our DFT code, 3 runs (64 to 154 atoms): 84 to 342 s each on 16 vCPUs (AMD EPYC).", "r²SCAN+rVV10 single point of a slab in our DFT code (154 atoms): 290 s on 60 vCPUs (AMD EPYC).", "r²SCAN+rVV10 single point of a slab in our DFT code, 2 runs (64 to 90 atoms): 99 to 100 s each on 16 vCPUs (AMD EPYC)."]}